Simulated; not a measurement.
{"step": "C2* → 2 C*", "face": "η₂-CuAl(001)", "method": "r²SCAN+rVV10 single points in two plane-wave PAW programs, our DFT code and VASP 6.6.1 (at 600 eV, mostly on its GW or hard potentials, with real-space projectors and from a rough start in RPBE), on a saddle and the minima on its two sides, as rev-vdW-DF2 made them from a learned potential's path. They share the slab of 115 atoms, the k-mesh and the smearing. Both values are without spin, so that they can be compared. rev-vdW-DF2 found no moment at the saddle, though r²SCAN may have a lower, magnetic state. The minima needn't be the lowest states of the reactants and products, and a star marks what is adsorbed. This tests the programs, and says nothing of the functional's own error.", "bonded": {"before": "C to 2 Al and 2 Cu; C to 2 Al", "top": "C to 3 Al and 2 Cu; C to 2 Al and 1 Cu", "after": "C to 3 Al and 2 Cu (×2)"}, "top_above_the_minimum_before_it_eV": {"our DFT code": 2.741, "VASP": 2.738, "difference": "0.003 eV, 0.1% of their mean size"}, "top_above_the_minimum_after_it_eV": {"our DFT code": 1.977, "VASP": 1.973, "difference": "0.004 eV, 0.2% of their mean size"}, "run_times": ["r²SCAN+rVV10 single point on a slab in our DFT code, with a search for lower electronic states, 3 runs (117 atoms): 430 to 852 s each on 16 vCPUs (Intel Xeon)."]}